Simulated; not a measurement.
{"material": "P4/mmm MnPt(110) on Immm Sr₂PdO₃(001)", "family": "metals on semiconductors and insulators", "design": {"substrate": "Sr2PdO3", "film": "MnPt", "fit": 1}, "method": "One abrupt interface between two stoichiometric slabs in vacuum, at 0 K, with the film strained to the substrate. Indices are on the axes of each space group's standard setting. Each crystal was relaxed beforehand in r²SCAN+rVV10 in VASP. The learned potential PET-MAD ranked its faces and endings, and with D3 chose the arrangement, and but for magnetic metals and some other magnets set the film's thinning and inner displacements and each slab's far face, which DFT holds as they are. r²SCAN+rVV10 in our DFT code (PAW, 480 eV, dipole correction) relaxed up to 6 Å on each side of the interface, and the same atoms of each slab alone, for up to three pairs of endings. The values are those of the pair with the highest work of separation less the cost of its two cuts, which is the potential's less what the bare slabs gain in DFT. Band edges are those of the unstrained bulk crystals in HSE06, plus any spin–orbit shift from r²SCAN in VASP, lined up by the atoms' potentials in each slab's middle, and followed to the interface along any field there.", "check_against_measurements": {"summary": "The barriers were compared with published measurements on 249 pairs, whatever face was measured and with a pair's two barriers related by its measured gap, and were 0.45 eV off for electrons and 0.53 for holes (root mean square), with the largest misses on wide gaps. Their differences between two substrates under one metal beat predicting none, though for electrons only narrowly without the gaps of over 5 eV, but those between two metals on one substrate didn't: they were 0.44 eV off against 0.38, though 70% of those measured at 0.2 eV or more had the right sign. The works were compared with those of 62 pairs, mostly from liquid drops on ceramics or glass and then raised by 28% (the median by which the solid metals' calculated surface energies exceed their liquids' measured surface tensions), and were 0.76 J/m² too high on average, most of all on nitrides, SiC and diamond, and their differences were worse than predicting none (1.04 against 0.54 J/m²). The dipole is unchecked. Where two metals' barriers were calculated to differ by 0.65 eV or more, the measured difference was typically a third of that, so a ranking of metals is the calculation's, and may not hold in real contacts. The 25 electron barriers that were calculated at 0.6 eV or less, with 1.5 eV or more for holes, were 0.5 eV too low on average. About a fifth of the library was added after this comparison: most of its magnets, ordered alloys and semimetals, every crystal of over 24 atoms, and those with Pr, Nd or a noble gas. Eleven electron barriers with those metals, seven of them Cr's, were then 0.77 eV off, or 0.43 without Cr on BN, which was 2.2 eV too low. Three more were stopped unfinished.", "properties": {"electron barrier": {"bar": "missed, with an error in a change of substrate of 0.63 eV, against a bar of 0.40 and 1.31 for predicting no change", "least_change_taken_as_resolved": "0.65 eV"}, "hole barrier": {"bar": "missed, with an error in a change of substrate of 0.80 eV, against a bar of 0.40 and 1.71 for predicting no change", "least_change_taken_as_resolved": "0.8 eV"}}, "failed": {"a barrier's change between two metals on one substrate": "an error of 0.44 eV, against a bar of 0.40 and 0.38 for predicting no change", "work of separation": "an error in a change of 1.04 J/m², against a bar of 0.45 and 0.54 for predicting no change"}}, "known_limit": "Against measurements of liquid metals on crystals with a gap, this method's works of separation did worse than predicting no change. They are those of ideal, clean faces, and can be many times the measured ones, above all on diamond, SiC and nitrides. Our DFT code often warns that a k-mesh, which is shifted off Γ, lacks the crystal's symmetry. For 107 bulk crystals with that warning, the HSE06 gaps were within 0.1 eV of VASP's. Its effect on the slabs is untested.", "warnings": ["r²SCAN often makes a magnetic metal's moments too large, as it may MnPt's.", "Nothing tests whether the two crystals would react, or whether this interface could be grown. Other faces, endings or oxygen contents can give very different values."], "caution": "Some of these results are doubtful; see the notes after them.", "substrate": {"formula": "Sr2PdO3", "space_group": "Immm", "lattice_lengths_A": [3.518, 3.992, 12.779], "face": "(001)", "cells_in_the_ending": 1, "outer_planes_before_relaxing": "SrO, PdO at 2.0 Å", "hse06_gap_eV": 2.03, "r2scan_rvv10_gap_without_spin_orbit_coupling_eV": 0.57, "spin_orbit_coupling_included": true, "bare_ionisation_energy_eV": 3.9, "bare_electron_affinity_eV": 1.87}, "film": {"formula": "MnPt", "space_group": "P4/mmm", "lattice_lengths_A": [2.826, 2.826, 3.649], "face": "(110)", "cells_in_the_ending": 1, "outer_planes_before_relaxing": "MnPt, MnPt at 2.0 Å", "note": "The lattice lengths are the unstrained crystal's, and the bare levels the strained film's.", "bare_work_function_eV": 4.62}, "fit": "1 cell of MnPt(110) on 1 of Sr₂PdO₃(001), with [001] along [100], in 14.0 Å² and 36 atoms; the film is strained by −0.1% and −3.6% in the plane and +2.0% along its normal", "values": {"electron_barrier_eV": 0.45, "hole_barrier_eV": 1.58, "work_of_separation_J_per_m2": 1.87, "shortest_distance_across_A": 2.0, "interface_dipole_eV": 2.31}, "standard_errors": {"electron_barrier_eV": 0.2, "hole_barrier_eV": 0.2, "interface_dipole_eV": 0.2}, "definitions": {"electron_barrier_eV": "The substrate's conduction edge less the Fermi level.", "hole_barrier_eV": "The Fermi level less the substrate's valence edge.", "work_of_separation_J_per_m2": "The energy to part the interface into two relaxed slabs, with the film still strained.", "shortest_distance_across_A": "The shortest distance between an atom of the substrate and one of the film.", "interface_dipole_eV": "How far joining raises the film's levels against the substrate's, from where a common vacuum level puts them.", "standard_errors": "Rough allowances for tied endings, a field in a slab, charge in r²SCAN's bands or a semimetal's gap on the k-mesh. They aren't statistical, and leave out the method's own error."}, "search": ["the learned potential PET-MAD, with D3's dispersion, relaxed 32 placings, and has a work of separation of 1.91 J/m² for this one", "Sr₂PdO₃ ends, before relaxing and in one cell of its face, in SrO, PdO at 2.0 Å", "MnPt ends, before relaxing and in one cell of its face, in MnPt, MnPt at 2.0 Å", "MnPt's (110) is (100) on the fcc-like axes that are often used for it", "the potential has no spin, and was given V in place of Mn", "in the search, magnetic MnPt kept its bulk's structure throughout"], "other_endings": [], "bonding": "shortest distance across 2.00 Å (Mn–O, the film's atom first); contacts within 1.17 times their covalent radii and 0.7 Å of both atoms' shortest: Mn–O 7.1 per nm² at 2.00 Å, Pt–Sr 7.1 per nm² at 2.96 Å", "magnetism": ["bulk MnPt is antiferromagnetic, with 4.0 µB on Mn, which came lowest from 6 collinear starts in VASP's r²SCAN before it was relaxed, by 72 meV for each magnetic atom; longer and non-collinear orders weren't tried, and the real crystal's may differ", "in our DFT code's spheres, which differ from VASP's, its magnetic atoms nearest the interface have 3.6 µB on Mn, against 4.2 µB on Mn at the bare face; inside the slab they have 4.0 µB on Mn", "MnPt's cells are counted as magnetic ones, and its slab's moments needn't cancel", "with spins started as in the bulk, the joined cell has −0.1 µB, and its parts 0.0"], "moments_of_the_structures_atoms_bohr_magnetons": [0.0, 0.0, -0.0, 0.0, 0.0, 0.0, 0.0, 0.0, 0.0, 0.0, 0.0, -0.0, 0.0, 0.0, 0.0, 0.0, 0.0, -0.0, 0.03, -0.0, 0.18, 0.0, -0.02, 0.04, -0.07, -4.19, 4.01, -0.0, -0.03, -4.01, 3.99, -0.01, -0.09, -3.95, 3.64, 0.02], "structure": {"cell_A": [[3.518, 0.0, 0.0], [0.0, 3.992, 0.0], [0.0, 0.0, 50.4]], "symbols": "O Sr Pd O Sr O O Sr Pd O Sr O O Sr Pd O Sr O O Sr Pd O Sr O Pt Mn Mn Pt Pt Mn Mn Pt Pt Mn Mn Pt", "substrate_atoms": 24, "positions_from_the_learned_potential_A": [[1.76, 2.0, 7.33], [3.52, 3.99, 7.46], [1.76, 1.99, 9.36], [1.75, 3.99, 9.28], [3.52, 3.99, 11.23], [1.76, 1.99, 11.41], [0.0, 3.99, 13.69], [1.76, 2.0, 13.86], [0.0, 3.99, 15.74], [0.0, 2.0, 15.74], [1.76, 2.0, 17.62], [0.0, 3.99, 17.79], [1.76, 2.0, 20.08], [3.52, 0.0, 20.25], [1.76, 2.0, 22.13], [1.76, 3.99, 22.13], [0.0, 3.99, 24.01], [1.76, 2.0, 24.18], [0.0, 0.0, 26.52], [1.76, 2.0, 26.61], [0.01, 0.0, 28.6], [0.01, 2.0, 28.47], [1.76, 2.0, 30.2], [0.03, 0.01, 30.97], [1.8, 0.01, 43.07], [0.04, 2.01, 43.07], [0.04, 0.01, 41.04], [1.8, 2.01, 41.04], [1.8, 0.01, 39.0], [0.04, 2.01, 39.0], [0.04, 0.01, 36.96], [1.8, 2.01, 36.96], [1.8, 0.01, 34.92], [0.04, 2.01, 34.92], [0.04, 0.01, 32.88], [1.8, 2.01, 32.88]], "relaxed_positions_A": [[1.76, 2.0, 7.33], [3.52, 3.99, 7.46], [1.76, 1.99, 9.36], [1.75, 3.99, 9.28], [3.52, 3.99, 11.23], [1.76, 1.99, 11.41], [0.0, 3.99, 13.69], [1.76, 2.0, 13.86], [0.0, 3.99, 15.74], [0.0, 2.0, 15.74], [1.76, 2.0, 17.62], [0.0, 3.99, 17.79], [1.76, 2.0, 20.08], [3.52, 0.0, 20.25], [1.76, 2.0, 22.13], [1.76, 3.99, 22.13], [0.0, 3.99, 24.01], [1.76, 2.0, 24.18], [0.01, 0.0, 26.45], [1.76, 2.0, 26.63], [0.01, 0.0, 28.51], [0.0, 2.0, 28.51], [1.77, 2.0, 30.32], [0.02, 0.0, 30.63], [1.79, 0.01, 43.3], [0.03, 2.0, 43.3], [0.03, 0.01, 41.26], [1.79, 2.0, 41.26], [1.79, 0.01, 39.22], [0.03, 2.0, 39.22], [0.03, 0.01, 37.14], [1.79, 2.0, 37.19], [1.79, 0.01, 35.12], [0.03, 2.0, 35.13], [0.02, 0.0, 32.63], [1.79, 2.0, 33.27]], "largest_force_eV_per_A": 0.071}, "notes_on_the_results": {"warnings": ["The Fermi level has reached r²SCAN's own conduction band, whose carriers hold it back, so the barriers are less sure. The edges are read just behind the relaxed atoms."]}, "run_times": ["structure search with the learned potential PET-MAD and D3 (36 atoms): 83 s on 16 vCPUs (AMD EPYC).", "r²SCAN+rVV10 potentials and edges of a bulk crystal in our DFT code (6 atoms): 5 s on 16 vCPUs (AMD EPYC).", "HSE06 band edges of a bulk crystal in our DFT code (6 atoms): 12 s on 16 vCPUs (AMD EPYC).", "r²SCAN+rVV10 relaxation of a slab in our DFT code, 3 runs (12 to 36 atoms): 31 to 356 s each on 16 vCPUs (AMD EPYC, Intel Xeon).", "r²SCAN+rVV10 single point of a slab in our DFT code, 3 runs (12 to 36 atoms): 24 to 511 s each on 16 vCPUs (Intel Xeon)."]}